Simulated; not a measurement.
{"formula": "Mg8Ni4B", "space_group": "Fd-3m", "property": "plasma frequency and Fermi velocity", "method": {"name": "r²SCAN", "program": "The DFT code and BoltzTraP2 26.3.1", "known_error": "In our tests on 28 metals, its plasma frequencies missed the measured ones by 13% in the median and were mostly too high, most of all in the magnets Fe and FeSn, at 1.7 and 2.6 times the measured."}, "notes": ["BoltzTraP2 interpolated the bands from 145 irreducible k-points. The sums over the Fermi surface are at 300 K, without spin–orbit coupling. The plasma frequency is Drude's, unscreened. All electrons are taken to have one mean free path λ, which isn't calculated. Correlations that make electrons heavier are left out."], "values": {"plasma_frequency_eV": 3.31, "rms_fermi_velocity_1e5_m_per_s": 4.86, "resistivity_times_mean_free_path_1e-16_ohm_m2": 22.8}, "structure": {"origin_choice": 2, "cell": {"a": 11.863}, "sites": [["Mg", "16c", 0, 0, 0], ["Mg", "48f", 0.4303, 0.125, 0.125], ["Ni", "32e", 0.218, 0.218, 0.218], ["B", "8a", 0.125, 0.125, 0.125]], "relaxed_in": "r²SCAN", "starting_structure": "a guess, made by putting other elements into another crystal's structure, and relaxing or resizing it with learned potentials"}, "ground_state": {"method": "r²SCAN", "program": "dft", "energy_above_hull_meV_per_atom": 0, "magnetic_order": "none"}, "notes_on_the_results": {"notes": ["On their own k-mesh, these sums have 0.29 states per eV and atom at the Fermi level."]}, "run_times": {"this_property": ["r²SCAN single point with band energies, 7 runs (26 atoms, 5×5×5 k-mesh): from 6 s (bands at 16 k-points) to 79 s (bands at 320 k-points) on 16 vCPUs, summing to 4.4 min.", "BoltzTraP2, band interpolation and Boltzmann transport, 4 runs (26 atoms, 7 bands): from 4 s (16 irreducible k-points) to 5 s (145 irreducible k-points) on 4 vCPUs (AMD EPYC), summing to 17 s.", "Together these used 72 vCPU-minutes."]}}